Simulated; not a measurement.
{"formula": "Rb3AlBi2", "space_group": "Ibam", "property": "band gap", "method": {"name": "HSE06, without phonons or spin–orbit coupling, but for the values that name the coupling", "program": "dft", "known_error": "In our tests on 56 compounds of Tl, Pb or Bi, HSE06 without spin–orbit coupling missed the measured gap by 0.5 eV on average, and was usually too wide."}, "notes": ["HSE06's band edges were sought on its k-mesh, at points where the ground state's bands lie at or near their edges, and where its own levels pointed to a narrower gap. So a place that symmetry doesn't fix is usually taken from those bands, and is only rough.", "The change that spin–orbit coupling makes to the gap is from HSE06 made self-consistent with it.", "The gap with the coupling is the one to compare with measurement.", "In our tests on 16 gaps under 4 eV, HSE06 with the coupling was 0.2 eV narrower than measured on average, and it can be 1 eV narrower in an ionic crystal.", "Coordinates of k are in the reciprocal axes of the conventional cell.", "The remaining notes are on the crystal's structure and ground state.", "The ground state's two gaps alone don't show whether spin–orbit coupling has inverted the bands."], "caution": "Some of these results are doubtful; see the notes after them.", "values": {"band_gap_eV": 0.6, "gap_type": "indirect, but nearly direct", "valence_top_at": "near k = (0, 0.5, 0)", "conduction_bottom_at": "Γ", "least_direct_gap_eV": 0.62, "least_direct_gap_at": "Γ", "band_gap_with_spin_orbit_eV": 0.28, "gap_type_with_spin_orbit": "direct, or nearly so", "least_direct_gap_with_spin_orbit_eV": 0.28}, "structure": {"cell": {"a": 8.874, "b": 15.549, "c": 7.418}, "sites": [["Rb", "4a", 0, 0, 0.25], ["Rb", "8j", 0.2015, 0.3257, 0], ["Al", "4b", 0.5, 0, 0.25], ["Bi", "8j", 0.1805, 0.5923, 0]], "relaxed_in": "r²SCAN+rVV10", "starting_structure": "a guess, made by putting other elements into another crystal's structure, and relaxing or resizing it with learned potentials"}, "ground_state": {"method": "r²SCAN+rVV10", "program": "dft", "energy_above_hull_meV_per_atom": 4, "band_gap_eV": 0.39, "band_gap_with_spin_orbit_eV": 0.18, "magnetic_order": "none"}, "notes_on_the_results": {"notes": ["At their nearest, the two edges' k-points lie 0.20 Å⁻¹ apart.", "In so narrow a gap the coupling may have inverted the bands, which this calculation doesn't check."]}, "run_times": {"this_property": ["HSE06 single point with band energies (12 atoms, 32 k-points, bands at 5 k-points): 18 s on 32 vCPUs (Intel Xeon).", "HSE06 single point with band energies, 2 runs (12 atoms): 29 s (3×3×3 k-mesh, bands at 7 k-points) and 30 s (16 k-points, bands at 5 k-points) on 16 vCPUs (Intel Xeon).", "HSE06+SOC single point with band energies, 4 runs (12 atoms, 3×3×3 k-mesh): from 2.2 min (bands at 2 k-points) to 3.7 min (bands at 4 k-points) on 32 vCPUs (Intel Xeon), summing to 12 min.", "Together these used 6.7 vCPU-hours."]}}